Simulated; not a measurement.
{"formula": "Pb(PF6)F", "space_group": "P-1", "property": "effective masses", "method": {"name": "r²SCAN+rVV10 without spin–orbit coupling or phonons, as the bare bands' conductivity masses, averaged over each edge's carriers at 300 K", "program": "The DFT code and BoltzTraP2 26.3.1"}, "notes": ["A carrier's mass is the harmonic mean over directions.", "The distance to the next band is the least at one k-point, among the states within 0.1 eV of the edge.", "Spin–orbit coupling on its heavy atoms can change the masses markedly.", "Values are capped at 50 mₑ. A heavier mass is only rough, and the interpolation's noise can make it far too light.", "Coordinates of k are in the reciprocal axes of the conventional cell.", "The remaining notes are on the crystal's structure and ground state.", "Without spin–orbit coupling, the gap in r²SCAN+rVV10 of a halide of Tl or Pb is typically about 10% too narrow.", "With spin–orbit coupling a gap in r²SCAN+rVV10 is usually too narrow, so it needn't be nearer the real one than the gap without."], "caution": "Some of these results are doubtful; see the notes after them.", "values": {"electron_mass_mₑ": 1.3, "electron_masses_by_direction_mₑ": {"at 15° from b": 0.7, "at 4° from a": 2.0, "at 15° from the normal to the ab plane": 2.7}, "electron_density_of_states_mass_mₑ": 1.5, "effective_density_of_conduction_states_at_300_K_per_cm3": 4.7e+19, "conduction_bottom_at": "zone-boundary point k = (0, 0.5, −0.5)", "distance_to_the_next_conduction_band_eV": 0.46, "hole_mass_mₑ": 6.2, "hole_masses_by_direction_mₑ": {"at 2° from a": 3.2, "at 8° from [011]": 6.2, "at 8° from [01−1]": "over 50"}, "hole_density_of_states_mass_mₑ": 8.3, "effective_density_of_valence_states_at_300_K_per_cm3": 6e+20, "valence_top_at": "Γ", "distance_to_the_next_valence_band_eV": 0.01}, "structure": {"cell": {"a": 4.55, "b": 7.054, "c": 7.226, "alpha": 106.16, "beta": 101.89, "gamma": 90.42}, "sites": [["Pb", "2i", 0.1759, 0.3414, 0.2883], ["P", "2i", 0.3528, 0.1889, 0.7877], ["F", "2i", 0.0894, 0.0689, 0.8365], ["F", "2i", 0.1409, 0.1843, 0.5762], ["F", "2i", 0.2151, 0.3955, 0.8883], ["F", "2i", 0.2806, 0.5828, 0.5868], ["F", "2i", 0.3844, 0.6891, 0.2596], ["F", "2i", 0.4375, 0.7994, 0.9989], ["F", "2i", 0.4844, 0.9843, 0.689]], "relaxed_in": "r²SCAN+rVV10", "starting_structure": "a guess, made by putting other elements into another crystal's structure, and relaxing or resizing it with learned potentials"}, "ground_state": {"method": "r²SCAN+rVV10", "program": "dft", "energy_above_hull_meV_per_atom": 0, "magnetic_order": "none"}, "notes_on_the_results": {"notes": ["The valence band comes within 0.02 eV of its top at the zone-boundary point k = (0, 0.5, −0.5) too.", "Holes, whose edge lies at Γ: 3.21 mₑ at 2° from a, 6.24 at 8° from [011] and 65 at 8° from [01−1], with a harmonic mean of 6.16. Their band comes within 0.02 eV of that edge at the zone-boundary point k = (0, 0.5, −0.5), where the gap counts as direct. Their density-of-states mass, with all bands and valleys, is 8.31 mₑ. At the edge's own wavevector, the next band lies 0.96 eV lower. Among the states within 0.1 eV of the edge, that vertical distance falls to about 0.01 eV."], "on_the_method": {"known_error": "We have no test on bands as narrow as its holes', whose masses depend strongly on the functional, and whose real carriers often hop as small polarons."}}, "run_times": {"this_property": ["r²SCAN+rVV10 single point with band energies, 5 runs (18 atoms, 45 k-points): from 11 s (bands at 121 k-points) to 15 s (bands at 320 k-points) on 16 vCPUs, summing to 60 s.", "BoltzTraP2, band interpolation and Boltzmann transport (18 atoms, 4 bands, 639 irreducible k-points): 7 s on 4 vCPUs (Intel Xeon).", "Together these used 16 vCPU-minutes."]}}